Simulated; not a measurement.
{"material": "P4/nmm LaCuOSe(100) on Pnma LaAsTe(001)", "family": "junctions of semiconductors and insulators", "design": {"substrate": "LaAsTe", "film": "LaCuOSe", "fit": 1}, "method": "One abrupt interface between two stoichiometric slabs in vacuum, at 0 K, with the film strained to the substrate. Indices are on the axes of each space group's standard setting. Each crystal was relaxed beforehand in r²SCAN+rVV10 in VASP. The learned potential PET-MAD ranked its faces and endings, and with D3 chose the arrangement, and but for magnetic metals and some other magnets set the film's thinning and inner displacements and each slab's far face, which DFT holds as they are. r²SCAN+rVV10 in our DFT code (PAW, 480 eV, dipole correction) relaxed up to 6 Å on each side of the interface, and the same atoms of each slab alone, for up to three pairs of endings. The values are those of the pair with the highest work of separation less the cost of its two cuts, which is the potential's less what the bare slabs gain in DFT. Band edges are those of the unstrained bulk crystals in HSE06, plus any spin–orbit shift from r²SCAN in VASP, lined up by the atoms' potentials in each slab's middle, and followed to the interface along any field there.", "check_against_measurements": {"summary": "The valence offsets were compared with published measurements on 103 pairs, whatever face was measured, and the conduction offsets on 40, many of them derived from measured gaps. They were 0.91 and 0.93 eV off (root mean square). Half of the valence offsets were within 0.38 eV, but 19 missed by over 1 eV, and the worst by 3.9 eV. Sorted afterwards, those with a face that is said to be made neutral by a partly filled plane, or with a warning of a field, did no better than predicting no change, and those with a gap of over 6 eV were about 1.2 eV off. The work and the dipole are unchecked. About a fifth of the library was added after this comparison: most of its magnets, ordered alloys and semimetals, every crystal of over 24 atoms, and those with Pr, Nd or a noble gas.", "properties": {"valence offset": {"bar": "missed, with a mean error in a change of 0.92 eV, against a bar of 0.35 and 1.76 for predicting no change", "least_change_taken_as_resolved": "0.95 eV"}, "conduction offset": {"bar": "missed, with a mean error in a change of 0.70 eV, against a bar of 0.35 and 1.42 for predicting no change", "least_change_taken_as_resolved": "0.95 eV"}}}, "warnings": ["Spin–orbit coupling may close or invert LaAsTe's gap, which these edges don't allow for, so they may be out by a few tenths of an eV.", "Nothing tests how far the two crystals would react in time, or whether this interface could be grown. Other faces, endings or oxygen contents can give very different values."], "caution": "Some of these results are doubtful; see the notes after them.", "substrate": {"formula": "LaAsTe", "space_group": "Pnma", "lattice_lengths_A": [7.898, 4.183, 10.36], "face": "(001)", "cells_in_the_ending": 1, "outer_planes_before_relaxing": "LaTe, As at 1.2 Å, As at 2.0 Å", "on_the_relaxed_bare_face": "each element's outermost atom lies at a depth of 0.0 Å for Te, 0.5 Å for La and 1.2 Å for As", "hse06_gap_eV": 0.46, "r2scan_rvv10_gap_without_spin_orbit_coupling_eV": 0.27, "spin_orbit_coupling_included": true, "bare_ionisation_energy_eV": 4.17, "bare_electron_affinity_eV": 3.72}, "film": {"formula": "LaCuOSe", "space_group": "P4/nmm", "lattice_lengths_A": [4.043, 4.043, 8.748], "face": "(100)", "cells_in_the_ending": 1, "outer_planes_before_relaxing": "LaCuOSe, LaCuOSe at 2.0 Å", "on_the_relaxed_bare_face": "each element's outermost atom lies at a depth of 0.0 Å for Se, 0.1 Å for O, 0.3 Å for La and 0.7 Å for Cu", "note": "The lattice lengths are the unstrained crystal's, and the bare levels the strained film's.", "hse06_gap_eV": 2.62, "r2scan_rvv10_gap_without_spin_orbit_coupling_eV": 1.82, "spin_orbit_coupling_included": true, "bare_ionisation_energy_eV": 4.4, "bare_electron_affinity_eV": 1.77}, "fit": "2 cells of LaCuOSe(100) on 2 of LaAsTe(001), with [010] along [100], in 66.1 Å² and 132 atoms; the film is strained by −2.3% and −4.4% in the plane and +2.6% along its normal", "values": {"valence_offset_eV": -0.88, "conduction_offset_eV": 1.29, "work_of_separation_J_per_m2": 1.02, "shortest_distance_across_A": 2.27, "interface_dipole_eV": -0.66, "alignment": "straddling (type I), with the lower conduction edge in LaAsTe and the higher valence edge in LaAsTe"}, "standard_errors": {}, "definitions": {"valence_offset_eV": "The film's valence edge less the substrate's.", "conduction_offset_eV": "The film's conduction edge less the substrate's.", "work_of_separation_J_per_m2": "The energy to part the interface into two relaxed slabs, with the film still strained.", "shortest_distance_across_A": "The shortest distance between an atom of the substrate and one of the film.", "interface_dipole_eV": "How far joining raises the film's levels against the substrate's, from where a common vacuum level puts them."}, "search": ["the learned potential PET-MAD, with D3's dispersion, relaxed 32 placings, and has a work of separation of 1.04 J/m² for this one", "LaAsTe ends, before relaxing and in one cell of its face, in LaTe, As at 1.2 Å, As at 2.0 Å", "LaCuOSe ends, before relaxing and in one cell of its face, in LaCuOSe, LaCuOSe at 2.0 Å"], "other_endings": [], "bonding": "shortest distance across 2.27 Å (O–La, the film's atom first); contacts within 1.17 times their covalent radii and 0.7 Å of both atoms' shortest: O–La 1.5 per nm² at 2.27 Å, Cu–As 1.5 per nm² at 2.54 Å, Cu–Te 3.0 per nm² at 2.59 Å, Se–La 3.0 per nm² at 3.12–3.44 Å, Cu–La 1.5 per nm² at 3.37 Å", "structure": {"cell_A": [[0.0, 7.898, 0.0], [-8.367, 0.0, 0.0], [0.0, 0.0, 57.6]], "symbols": "La Te As As Te La La Te As As Te La La Te As As Te La La Te As As Te La La Te As As Te La La Te As As Te La La Te As As Te La La Te As As Te La La Te As As Te La La Te As As Te La La Cu O Se La Cu O Se La Cu O Se La Cu O Se La Cu O Se La Cu O Se La Cu O Se La Cu O Se La Cu O Se La Cu O Se La Cu O Se La Cu O Se La Cu O Se La Cu O Se La Cu O Se La Cu O Se La Cu O Se La Cu O Se", "substrate_atoms": 60, "positions_from_the_learned_potential_A": [[-1.04, 5.45, 7.64], [-3.14, 3.26, 7.05], [-1.05, 0.6, 8.27], [-3.14, 7.23, 9.18], [-1.04, 4.53, 10.58], [-3.14, 2.13, 10.33], [-3.14, 6.13, 12.4], [-1.05, 0.73, 12.45], [-3.14, 3.25, 13.61], [-1.05, 4.65, 14.41], [-3.14, 7.17, 15.57], [-1.05, 1.76, 15.63], [-1.05, 5.71, 17.58], [-3.14, 3.22, 17.63], [-1.05, 0.7, 18.79], [-3.14, 7.2, 19.59], [-1.05, 4.68, 20.75], [-3.14, 2.18, 20.81], [-3.14, 6.13, 22.76], [-1.05, 0.73, 22.81], [-3.14, 3.25, 23.97], [-1.05, 4.65, 24.77], [-3.14, 7.17, 25.93], [-1.05, 1.76, 25.99], [-1.03, 5.71, 27.96], [-3.15, 3.33, 27.78], [-1.03, 0.61, 29.21], [-3.15, 7.14, 30.09], [-1.12, 4.65, 31.07], [-3.11, 2.21, 30.78], [-5.22, 5.45, 7.64], [-7.32, 3.26, 7.05], [-5.23, 0.6, 8.27], [-7.32, 7.23, 9.18], [-5.23, 4.53, 10.58], [-7.32, 2.13, 10.33], [-7.32, 6.13, 12.4], [-5.23, 0.73, 12.45], [-7.32, 3.25, 13.61], [-5.23, 4.65, 14.41], [-7.32, 7.17, 15.57], [-5.23, 1.76, 15.63], [-5.23, 5.71, 17.58], [-7.32, 3.22, 17.63], [-5.23, 0.7, 18.79], [-7.32, 7.2, 19.59], [-5.23, 4.68, 20.75], [-7.32, 2.18, 20.81], [-7.32, 6.13, 22.76], [-5.23, 0.73, 22.81], [-7.32, 3.25, 23.97], [-5.23, 4.65, 24.77], [-7.32, 7.17, 25.93], [-5.23, 1.76, 25.99], [-5.24, 5.73, 27.99], [-7.3, 3.22, 28.0], [-5.26, 0.63, 29.25], [-7.34, 7.21, 29.99], [-5.19, 4.71, 31.27], [-7.38, 2.24, 31.23], [-3.51, 7.69, 50.25], [-6.5, 1.76, 49.91], [-2.45, 1.77, 50.41], [-7.55, 7.69, 50.55], [-0.97, 1.77, 48.48], [-6.46, 7.69, 48.27], [-2.16, 7.69, 48.39], [-4.88, 1.76, 48.16], [-3.29, 7.69, 46.22], [-6.35, 1.76, 46.18], [-2.06, 1.77, 46.29], [-7.78, 7.68, 46.24], [-0.88, 1.76, 44.19], [-6.31, 7.7, 44.18], [-2.12, 7.69, 44.18], [-4.86, 1.77, 44.18], [-3.31, 7.7, 42.11], [-6.25, 1.75, 42.11], [-2.07, 1.77, 42.11], [-7.69, 7.68, 42.11], [-0.88, 1.76, 40.04], [-6.31, 7.7, 40.03], [-2.12, 7.69, 40.04], [-4.86, 1.77, 40.04], [-3.3, 7.67, 37.96], [-6.32, 1.77, 38.03], [-2.07, 1.75, 37.97], [-7.75, 7.69, 37.95], [-0.84, 1.75, 35.96], [-6.51, 7.57, 35.82], [-2.17, 7.79, 35.74], [-4.84, 1.7, 36.05], [-3.58, 7.58, 33.84], [-6.44, 1.7, 34.35], [-3.04, 1.78, 32.99], [-7.66, 7.72, 33.64], [-3.51, 3.74, 50.25], [-6.5, 5.71, 49.91], [-2.45, 5.72, 50.41], [-7.55, 3.74, 50.55], [-0.97, 5.72, 48.48], [-6.46, 3.74, 48.27], [-2.16, 3.74, 48.39], [-4.88, 5.71, 48.16], [-3.29, 3.74, 46.22], [-6.35, 5.7, 46.18], [-2.06, 5.71, 46.29], [-7.78, 3.73, 46.24], [-0.88, 5.71, 44.19], [-6.31, 3.75, 44.18], [-2.12, 3.74, 44.18], [-4.86, 5.72, 44.18], [-3.31, 3.75, 42.11], [-6.25, 5.7, 42.11], [-2.07, 5.72, 42.11], [-7.69, 3.73, 42.11], [-0.88, 5.71, 40.04], [-6.31, 3.75, 40.03], [-2.12, 3.74, 40.04], [-4.86, 5.72, 40.04], [-3.3, 3.75, 37.99], [-6.32, 5.71, 38.06], [-2.05, 5.72, 37.89], [-7.77, 3.74, 38.01], [-0.95, 5.73, 35.71], [-6.35, 3.72, 36.02], [-2.15, 3.65, 35.85], [-4.98, 5.73, 36.01], [-3.6, 3.8, 34.05], [-7.4, 5.84, 32.09], [-2.42, 5.71, 33.94], [-7.65, 3.68, 33.96]], "relaxed_positions_A": [[-1.04, 5.45, 7.64], [-3.14, 3.26, 7.05], [-1.05, 0.6, 8.27], [-3.14, 7.23, 9.18], [-1.04, 4.53, 10.58], [-3.14, 2.13, 10.33], [-3.14, 6.13, 12.4], [-1.05, 0.73, 12.45], [-3.14, 3.25, 13.61], [-1.05, 4.65, 14.41], [-3.14, 7.17, 15.57], [-1.05, 1.76, 15.63], [-1.05, 5.71, 17.58], [-3.14, 3.22, 17.63], [-1.05, 0.7, 18.79], [-3.14, 7.2, 19.59], [-1.05, 4.68, 20.75], [-3.14, 2.18, 20.81], [-3.14, 6.13, 22.76], [-1.05, 0.73, 22.81], [-3.14, 3.25, 23.97], [-1.05, 4.65, 24.77], [-3.14, 7.17, 25.93], [-1.05, 1.76, 25.99], [-1.03, 5.7, 27.93], [-3.15, 3.34, 27.79], [-1.02, 0.61, 29.17], [-3.13, 7.09, 30.07], [-1.11, 4.68, 31.06], [-3.09, 2.2, 30.77], [-5.22, 5.45, 7.64], [-7.32, 3.26, 7.05], [-5.23, 0.6, 8.27], [-7.32, 7.23, 9.18], [-5.23, 4.53, 10.58], [-7.32, 2.13, 10.33], [-7.32, 6.13, 12.4], [-5.23, 0.73, 12.45], [-7.32, 3.25, 13.61], [-5.23, 4.65, 14.41], [-7.32, 7.17, 15.57], [-5.23, 1.76, 15.63], [-5.23, 5.71, 17.58], [-7.32, 3.22, 17.63], [-5.23, 0.7, 18.79], [-7.32, 7.2, 19.59], [-5.23, 4.68, 20.75], [-7.32, 2.18, 20.81], [-7.32, 6.13, 22.76], [-5.23, 0.73, 22.81], [-7.32, 3.25, 23.97], [-5.23, 4.65, 24.77], [-7.32, 7.17, 25.93], [-5.23, 1.76, 25.99], [-5.24, 5.73, 27.96], [-7.3, 3.21, 28.02], [-5.25, 0.64, 29.22], [-7.33, 7.19, 30.02], [-5.16, 4.72, 31.22], [-7.38, 2.23, 31.22], [-3.52, 7.69, 50.27], [-6.51, 1.77, 49.94], [-2.46, 1.78, 50.44], [-7.56, 7.7, 50.58], [-0.98, 1.77, 48.5], [-6.47, 7.69, 48.3], [-2.18, 7.7, 48.42], [-4.89, 1.77, 48.19], [-3.3, 7.7, 46.25], [-6.36, 1.76, 46.21], [-2.07, 1.77, 46.32], [-7.79, 7.69, 46.27], [-0.89, 1.76, 44.21], [-6.32, 7.7, 44.21], [-2.13, 7.7, 44.21], [-4.87, 1.78, 44.21], [-3.32, 7.71, 42.14], [-6.27, 1.76, 42.14], [-2.08, 1.78, 42.14], [-7.7, 7.69, 42.14], [-0.89, 1.76, 40.07], [-6.32, 7.7, 40.06], [-2.13, 7.7, 40.06], [-4.87, 1.78, 40.06], [-3.3, 7.67, 37.99], [-6.33, 1.78, 38.06], [-2.07, 1.76, 37.98], [-7.76, 7.7, 37.99], [-0.87, 1.76, 35.96], [-6.47, 7.61, 35.9], [-2.18, 7.8, 35.73], [-4.81, 1.73, 36.1], [-3.63, 7.59, 33.85], [-6.44, 1.72, 34.42], [-3.09, 1.79, 33.0], [-7.54, 7.71, 33.66], [-3.52, 3.75, 50.27], [-6.51, 5.72, 49.94], [-2.46, 5.73, 50.44], [-7.56, 3.75, 50.58], [-0.98, 5.72, 48.5], [-6.47, 3.74, 48.3], [-2.18, 3.75, 48.42], [-4.89, 5.72, 48.19], [-3.3, 3.75, 46.25], [-6.36, 5.71, 46.21], [-2.07, 5.72, 46.32], [-7.79, 3.74, 46.27], [-0.89, 5.71, 44.21], [-6.32, 3.76, 44.21], [-2.13, 3.75, 44.21], [-4.87, 5.73, 44.21], [-3.32, 3.76, 42.14], [-6.27, 5.71, 42.14], [-2.08, 5.73, 42.14], [-7.7, 3.74, 42.14], [-0.89, 5.71, 40.07], [-6.32, 3.76, 40.06], [-2.13, 3.75, 40.06], [-4.87, 5.73, 40.06], [-3.3, 3.77, 38.0], [-6.34, 5.71, 38.08], [-2.05, 5.73, 37.91], [-7.78, 3.74, 38.04], [-0.97, 5.74, 35.71], [-6.36, 3.73, 36.07], [-2.15, 3.67, 35.84], [-4.97, 5.73, 36.05], [-3.63, 3.82, 34.04], [-7.37, 5.76, 32.11], [-2.45, 5.73, 33.94], [-7.62, 3.7, 33.96]], "largest_force_eV_per_A": 0.042}, "notes_on_the_results": {"warnings": ["In the slab of LaCuOSe, the elements' potentials have shifted from the bulk's by amounts that differ by 0.41 eV, and their mean places its edges.", "The joined cell has rearranged, moving an atom of Cu in LaCuOSe by 2.0 Å, and another search could end elsewhere."]}, "run_times": ["structure search with the learned potential PET-MAD and D3 (132 atoms): 226 s on 16 vCPUs (AMD EPYC).", "r²SCAN+rVV10 potentials and edges of a bulk crystal in our DFT code, 2 runs (8 to 12 atoms): 5 to 10 s each on 16 vCPUs (AMD EPYC, Intel Xeon).", "HSE06 band edges of a bulk crystal in our DFT code, 2 runs (8 to 12 atoms): 14 to 24 s each on 16 vCPUs (AMD EPYC, Intel Xeon).", "r²SCAN+rVV10 relaxation of a slab in our DFT code, 3 runs (60 to 132 atoms): 77 to 475 s each on 16 vCPUs (Intel Xeon).", "r²SCAN+rVV10 single point of a slab in our DFT code, 3 runs (60 to 132 atoms): 91 to 474 s each on 16 vCPUs (AMD EPYC, Intel Xeon)."]}